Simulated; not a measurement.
{"title": "Ordered monolayers of R–SH (R = dodecyl) on bare rutile SnO₂(110)", "method": "Plane-wave PAW DFT in VASP 6.6.1, at 0 K with no vibrations. rev-vdW-DF2 relaxed the structures, and r²SCAN+rVV10, optB88-vdW and BEEF-vdW are single points on those. The three vdW-DFs use VASP's recommended PAW datasets at 500 eV, and r²SCAN+rVV10 harder ones at 600 eV. The single points have real-space projectors, a dipole correction and on a metal a finer mesh of k-points than the relaxations. Smearing is Gaussian, of 0.15 eV on a metal and otherwise 0.03, and energies are extrapolated to none. At each density, rigid molecules with extended chains were packed from random starts, the learned potential PET-MAD-S with D3 relaxed and varied the best of those, and DFT relaxed the lowest few. The free molecule is the lowest of up to four conformers, with its chain extended. A second search on the potential began from the lowest arrangements of the heads and their protons that it had found with ethyl tails.", "known_errors": "This kind of calculation missed our marks against measured monolayers, each of which was compared at its measured density, or else at the one with the lowest energy per molecule. For 33 layers the change of work function was off by 0.5 to 0.6 eV (69 to 87%, by the functional), mostly too negative, which is about as poor as guessing one value. Only 8 of those were measured from a clean face, and there rev-vdW-DF2 was off by 0.4 eV (56%). The tilts of 22 were off by 23° (109%), mostly too large. The thicknesses of 13 were off by 18%, and the densities of 18 by 19%, both mostly too small. The energies are unchecked. A second, harder search of 55 random layers found a packing over 0.1 eV lower for 3 of them, by up to 0.3 eV (16%). It moved their changes of work function, which depend strongly on the packing, by about 0.14 eV (12%) on average, and by up to 1.6 eV. Finer k-points moved 16 layers' energies by at most 0.02 eV (0.3% on average). The layer is a perfect crystal with at most three molecules in its cell, on a flat face. So small a cell can space the heads unevenly, which overstates a layer's crowding. A real layer has disordered chains, domains and pinholes, and may rebuild the face, as thiolates do on Cu, Ag and Au by binding adatoms. The search started from the stated form of the head, with acidic protons free to move, so another form may be lower. No barrier to forming the layer, or to its falling apart, was calculated. The energies leave out the entropy that a gas loses on binding, and any solvent, so they don't by themselves say which density forms. ", "face": {"name": "bare rutile SnO₂(110)", "made": "The slab was cut from the bulk crystal, with 4 trilayers, of which the lowest 2 are held. Its back is bare and relaxed. It keeps the lattice constants of r²SCAN+rVV10, and was relaxed again in each layer's own cell.", "caveat": "Binding on this face changes with the number of layers. On the bare slab, split water is bound about 0.1 eV (6%) more weakly than with five or six."}, "molecule": {"formula": "C₁₂H₂₆S", "smiles": "SCCCCCCCCCCCC", "R": "dodecyl"}, "equation": "R–SH → RS* + H*", "notation": "* marks what is on the face, and a negative energy is downhill from the clean face and the gas. The H* is on one of the face's anions. A tilt is from the face's normal, and the thickness runs from the clean face's highest atom to each molecule's highest, both other than H, and is averaged over the cell's molecules. The change of work function is that of the vacuum level over the face, against that under the slab. It leaves out band bending.", "layers": [{"molecules_per_nm²": 4.66, "area_per_molecule_Å²": 21.5, "molecules_in_the_cell": 2, "k_points": "3×3", "energy_of_the_equation_per_molecule_eV": {"rev-vdW-DF2": -2.14, "r²SCAN+rVV10": -2.33, "optB88-vdW": -2.6, "BEEF-vdW": -1.48}, "energy_per_area_in_rev-vdW-DF2_eV_per_nm²": -10.0, "change_of_work_function_eV": {"rev-vdW-DF2": -2.5, "r²SCAN+rVV10": -2.34, "optB88-vdW": -2.5, "BEEF-vdW": -2.34}, "tilt_of_each_tail_degrees": [36, 38], "thickness_Å": 13.6, "gauche_bonds_within_the_cell's_tails": 0, "each_molecule's_bonds_to_the_face_Å": ["S–Sn 2.59", "S–Sn 2.51"], "packings_relaxed_with_the_potential": 474, "DFT's_other_packings_above_it_eV_per_molecule": [0.04, 0.05], "doubts": ["Some of these results are doubtful; see the notes after them."], "notes_on_the_results": {"doubts": ["The layer closes the slab's gap, so electrons pass between the molecules and the slab. These functionals' gaps are too small, so the change of work function may be far off: for a thiol on SnO₂ that transfer made about 1 eV (40%) of it."]}}, {"molecules_per_nm²": 3.11, "area_per_molecule_Å²": 32.2, "molecules_in_the_cell": 2, "k_points": "2×3", "energy_of_the_equation_per_molecule_eV": {"rev-vdW-DF2": -2.71, "r²SCAN+rVV10": -2.95, "optB88-vdW": -3.16, "BEEF-vdW": -2.2}, "energy_per_area_in_rev-vdW-DF2_eV_per_nm²": -8.4, "change_of_work_function_eV": {"rev-vdW-DF2": -1.43, "r²SCAN+rVV10": -1.42, "optB88-vdW": -1.43, "BEEF-vdW": -1.36}, "tilt_of_each_tail_degrees": [56, 57], "thickness_Å": 9.7, "gauche_bonds_within_the_cell's_tails": 0, "each_molecule's_bonds_to_the_face_Å": ["S–Sn 2.50", "S–Sn 2.51"], "packings_relaxed_with_the_potential": 476, "DFT's_other_packings_above_it_eV_per_molecule": [0.04, 0.05]}, {"molecules_per_nm²": 2.33, "area_per_molecule_Å²": 42.9, "molecules_in_the_cell": 1, "k_points": "3×3", "energy_of_the_equation_per_molecule_eV": {"rev-vdW-DF2": -2.87, "r²SCAN+rVV10": -3.12, "optB88-vdW": -3.31, "BEEF-vdW": -2.32}, "energy_per_area_in_rev-vdW-DF2_eV_per_nm²": -6.7, "change_of_work_function_eV": {"rev-vdW-DF2": -1.16, "r²SCAN+rVV10": -1.15, "optB88-vdW": -1.16, "BEEF-vdW": -1.1}, "tilt_of_each_tail_degrees": [66], "thickness_Å": 7.3, "gauche_bonds_within_the_cell's_tails": 0, "each_molecule's_bonds_to_the_face_Å": ["S–Sn 2.51"], "packings_relaxed_with_the_potential": 218, "DFT's_other_packings_above_it_eV_per_molecule": [0.0, 0.03]}], "between_the_densities": {"molecules_per_nm²_with_the_lowest_energy_per_molecule": {"rev-vdW-DF2": 2.33, "r²SCAN+rVV10": 2.33, "optB88-vdW": 2.33, "BEEF-vdW": 2.33}, "one_density_is_within_0.05_eV_of_the_lowest_in_every_method": true, "energy_of_each_added_molecule_eV": {"from 2.33 to 3.11 per nm²": {"rev-vdW-DF2": -2.2, "r²SCAN+rVV10": -2.4, "optB88-vdW": -2.7, "BEEF-vdW": -1.8}, "from 3.11 to 4.66 per nm²": {"rev-vdW-DF2": -1.0, "r²SCAN+rVV10": -1.1, "optB88-vdW": -1.5, "BEEF-vdW": 0.0}}, "note": "An added molecule's energy is a small difference between two layers, which magnifies their errors several times."}, "structure_of_one_layer": {"molecules_per_nm²": 4.66, "cell_Å": [[5.242, 3.666, 0.0], [-3.845, 5.499, 0.0], [0.0, 0.0, 48.0]], "atoms_Å": ["O 0.70 4.58 1.00 held", "Sn 2.62 1.83 2.57 held", "Sn 2.01 5.50 2.16 held", "O 3.22 3.77 2.29 held", "O 0.80 7.23 2.29 held", "O 0.70 4.58 3.62 held", "O 2.62 1.83 4.56 held", "Sn 0.70 4.58 5.63 held", "Sn 1.31 0.92 5.90 held", "O 1.25 6.58 5.74 held", "O 2.76 4.42 5.75 held", "O 2.62 1.83 7.17 held", "O 0.69 4.59 7.82", "Sn 2.62 1.84 9.22", "Sn 2.00 5.50 9.15", "O 3.19 3.82 9.20", "O 0.83 7.19 9.25", "O 0.71 4.56 10.54", "O -1.26 7.38 11.29", "Sn 0.68 4.61 12.66", "Sn 1.30 0.94 12.55", "O 1.21 6.59 12.52", "O 2.77 4.43 12.68", "O 2.63 1.84 13.99", "O 3.32 6.41 1.00 held", "Sn 5.24 3.67 2.57 held", "Sn -0.61 3.67 2.16 held", "O 0.59 1.94 2.29 held", "O -1.82 5.39 2.29 held", "O 3.32 6.41 3.62 held", "O 5.24 3.67 4.56 held", "Sn 3.32 6.42 5.63 held", "Sn 3.93 2.75 5.90 held", "O -1.37 4.74 5.74 held", "O 0.14 2.59 5.75 held", "O 5.24 3.67 7.17 held", "O 3.31 6.42 7.82", "Sn 5.24 3.67 9.22", "Sn -0.61 3.67 9.15", "O 0.56 1.98 9.20", "O -1.79 5.36 9.25", "O 3.33 6.41 10.53", "O 1.36 9.22 11.29", "Sn 3.30 6.44 12.61", "Sn 3.92 2.77 12.55", "O -1.37 4.79 12.54", "O 0.13 2.59 12.67", "O 5.30 3.61 13.94", "S 0.80 4.28 15.22", "C 0.03 5.50 16.38", "C -0.56 4.90 17.67", "C 0.40 4.12 18.58", "C -0.21 3.61 19.89", "C 0.76 2.73 20.69", "C 0.17 2.12 21.97", "C 1.17 1.24 22.73", "C 0.58 0.59 23.99", "C 1.59 -0.25 24.77", "C 1.00 -0.93 26.01", "C 2.03 -1.73 26.81", "C 1.43 -2.40 28.05", "H -0.76 6.01 15.82", "H 0.82 6.23 16.62", "H -1.43 4.27 17.41", "H -0.97 5.76 18.24", "H 0.81 3.26 18.01", "H 1.27 4.76 18.83", "H -0.53 4.47 20.51", "H -1.13 3.03 19.68", "H 1.12 1.91 20.04", "H 1.65 3.32 20.95", "H -0.72 1.51 21.71", "H -0.19 2.92 22.63", "H 2.05 1.85 23.02", "H 1.55 0.45 22.06", "H 0.17 1.37 24.65", "H -0.28 -0.05 23.70", "H 2.44 0.38 25.07", "H 2.02 -1.03 24.10", "H 0.17 -1.60 25.71", "H 0.55 -0.16 26.67", "H 2.85 -1.06 27.11", "H 2.48 -2.50 26.16", "H 0.61 -3.08 27.78", "H 1.02 -1.65 28.74", "H 2.18 -2.99 28.60", "S -2.22 3.04 15.10", "C -1.26 1.68 15.83", "C -1.64 1.34 17.26", "C -0.64 0.32 17.82", "C -1.14 -0.31 19.12", "C -0.12 -1.21 19.81", "C -0.69 -1.85 21.07", "C 0.31 -2.72 21.83", "C -0.27 -3.36 23.09", "C 0.73 -4.20 23.87", "C 0.15 -4.86 25.11", "C 1.18 -5.69 25.89", "C 0.60 -6.38 27.12", "H -0.20 1.94 15.75", "H -1.47 0.80 15.21", "H -2.64 0.89 17.26", "H -1.67 2.23 17.90", "H -0.46 -0.48 17.08", "H 0.34 0.81 17.99", "H -1.44 0.50 19.83", "H -2.06 -0.88 18.91", "H 0.20 -2.01 19.10", "H 0.79 -0.64 20.05", "H -1.58 -2.45 20.82", "H -1.05 -1.05 21.75", "H 1.20 -2.11 22.10", "H 0.69 -3.51 21.15", "H -0.67 -2.56 23.74", "H -1.14 -3.98 22.81", "H 1.59 -3.56 24.16", "H 1.15 -4.98 23.20", "H -0.70 -5.51 24.82", "H -0.28 -4.09 25.77", "H 2.01 -5.03 26.19", "H 1.61 -6.45 25.21", "H -0.23 -7.05 26.85", "H 0.21 -5.64 27.85", "H 1.36 -6.98 27.64", "H 5.74 3.01 14.59", "H 2.18 2.50 14.60"]}, "run_times": ["rev-vdW-DF2 relaxation of a molecule in VASP, with the learned potential PET-MAD-S choosing the steps, 2 runs (39 atoms): 254 to 431 s each on 32 vCPUs (AMD EPYC).", "single points of a molecule in VASP, in rev-vdW-DF2, optB88-vdW, BEEF-vdW (39 atoms): 370 s on 32 vCPUs (AMD EPYC).", "single points of a molecule in VASP, in r²SCAN+rVV10 (39 atoms): 375 s on 32 vCPUs (AMD EPYC).", "search over packings with the learned potential PET-MAD-S and D3, 12 runs (66 to 150 atoms): 414 to 1,953 s each on 32 vCPUs (AMD EPYC, Intel Xeon).", "rev-vdW-DF2 relaxation in VASP, with the learned potential PET-MAD-S choosing the steps, 12 runs (72 to 150 atoms): 750 to 3,913 s each on 32 vCPUs (AMD EPYC).", "rev-vdW-DF2 relaxation in VASP, with the learned potential PET-MAD-S choosing the steps, 4 runs (48 atoms): 742 to 1,395 s each on 16 vCPUs (AMD EPYC).", "single points in VASP, in rev-vdW-DF2, optB88-vdW, BEEF-vdW, 4 runs (72 to 150 atoms): 944 to 1,672 s each on 32 vCPUs (AMD EPYC, Intel Xeon).", "single points in VASP, in r²SCAN+rVV10, 6 runs (48 to 150 atoms): 900 to 4,131 s each on 32 vCPUs (AMD EPYC).", "single points in VASP, in rev-vdW-DF2, with spin, 3 runs (87 to 150 atoms): 1,051 to 1,916 s each on 32 vCPUs (AMD EPYC, Intel Xeon).", "single points in VASP, in rev-vdW-DF2, optB88-vdW, BEEF-vdW, 2 runs (48 atoms): 1,268 to 2,372 s each on 16 vCPUs (AMD EPYC, Intel Xeon).", "search over packings with the learned potential PET-MAD-S and D3, 6 runs (57 to 87 atoms): 161 to 609 s each on 16 vCPUs (AMD EPYC, Intel Xeon)."]}